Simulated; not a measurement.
{"material": "Fm-3m CeO₂(111) on R-3m RbErO₂(0001)", "family": "junctions of semiconductors and insulators", "design": {"substrate": "RbErO2", "film": "CeO2", "fit": 1}, "method": "One abrupt interface between two stoichiometric slabs in vacuum, at 0 K, with the film strained to the substrate. Indices are on the axes of each space group's standard setting. Each crystal was relaxed beforehand in r²SCAN+rVV10 in VASP. The learned potential PET-MAD ranked its faces and endings, and with D3 chose the arrangement, and but for magnetic metals and some other magnets set the film's thinning and inner displacements and each slab's far face, which DFT holds as they are. r²SCAN+rVV10 in our DFT code (PAW, 480 eV, dipole correction) relaxed up to 6 Å on each side of the interface, and the same atoms of each slab alone, for up to three pairs of endings. The values are those of the pair with the highest work of separation less the cost of its two cuts, which is the potential's less what the bare slabs gain in DFT. Band edges are those of the unstrained bulk crystals in HSE06, plus any spin–orbit shift from r²SCAN in VASP, lined up by the atoms' potentials in each slab's middle, and followed to the interface along any field there.", "check_against_measurements": {"summary": "The valence offsets were compared with published measurements on 103 pairs, whatever face was measured, and the conduction offsets on 40, many of them derived from measured gaps. They were 0.91 and 0.93 eV off (root mean square). Half of the valence offsets were within 0.38 eV, but 19 missed by over 1 eV, and the worst by 3.9 eV. Sorted afterwards, those with a face that is said to be made neutral by a partly filled plane, or with a warning of a field, did no better than predicting no change, and those with a gap of over 6 eV were about 1.2 eV off. The work and the dipole are unchecked. About a fifth of the library was added after this comparison: most of its magnets, ordered alloys and semimetals, every crystal of over 24 atoms, and those with Pr, Nd or a noble gas.", "properties": {"valence offset": {"bar": "missed, with a mean error in a change of 0.92 eV, against a bar of 0.35 and 1.76 for predicting no change", "least_change_taken_as_resolved": "0.95 eV"}, "conduction offset": {"bar": "missed, with a mean error in a change of 0.70 eV, against a bar of 0.35 and 1.42 for predicting no change", "least_change_taken_as_resolved": "0.95 eV"}}}, "known_limit": "Where our DFT code holds a lanthanide's 4f shell in the core, it uses pslibrary's PAW files with an added f projector. That projector was set by agreement with VASP, so a repeat in VASP isn't wholly independent.", "warnings": ["The 4f electrons of Er are held in the core, as for a trivalent atom, by pslibrary's PAW files with an added f projector that was set by agreement with VASP.", "Nothing tests how far the two crystals would react in time, or whether this interface could be grown. Other faces, endings or oxygen contents can give very different values."], "caution": "Some of these results are doubtful; see the notes after them.", "substrate": {"formula": "RbErO2", "space_group": "R-3m", "lattice_lengths_A": [3.425, 3.425, 19.4], "face": "(0001)", "cells_in_the_ending": 2, "outer_planes_before_relaxing": "Rb, O₂ at 2.1 Å", "on_the_relaxed_bare_face": "each element's outermost atom lies at a depth of 0.0 Å for Rb, 1.8 Å for O and 2.9 Å for Er", "hse06_gap_eV": 5.09, "r2scan_rvv10_gap_without_spin_orbit_coupling_eV": 4.09, "spin_orbit_coupling_included": true, "bare_ionisation_energy_eV": 2.19, "bare_electron_affinity_eV": -2.9}, "film": {"formula": "CeO2", "space_group": "Fm-3m", "lattice_lengths_A": [5.422, 5.422, 5.422], "face": "(111)", "cells_in_the_ending": 1, "outer_planes_before_relaxing": "O, Ce at 0.8 Å, O at 1.6 Å", "on_the_relaxed_bare_face": "each element's outermost atom lies at a depth of 0.0 Å for O and 0.7 Å for Ce", "note": "The lattice lengths are the unstrained crystal's, and the bare levels the strained film's.", "hse06_gap_eV": 3.48, "r2scan_rvv10_gap_without_spin_orbit_coupling_eV": 2.23, "spin_orbit_coupling_included": true, "bare_ionisation_energy_eV": 6.99, "bare_electron_affinity_eV": 3.51}, "fit": "3 cells of CeO₂(111) on 4 of RbErO₂(0001), with [11-2] along [1-210], in 40.6 Å² and 102 atoms; the film is strained by +3.1% and +3.1% in the plane and −3.2% along its normal", "values": {"valence_offset_eV": -2.01, "conduction_offset_eV": -3.63, "work_of_separation_J_per_m2": 0.41, "shortest_distance_across_A": 2.96, "interface_dipole_eV": 2.78, "alignment": "staggered (type II), with the lower conduction edge in CeO₂ and the higher valence edge in RbErO₂"}, "standard_errors": {}, "definitions": {"valence_offset_eV": "The film's valence edge less the substrate's.", "conduction_offset_eV": "The film's conduction edge less the substrate's.", "work_of_separation_J_per_m2": "The energy to part the interface into two relaxed slabs, with the film still strained.", "shortest_distance_across_A": "The shortest distance between an atom of the substrate and one of the film.", "interface_dipole_eV": "How far joining raises the film's levels against the substrate's, from where a common vacuum level puts them."}, "search": ["the learned potential PET-MAD, with D3's dispersion, relaxed 32 placings, and has a work of separation of 0.72 J/m² for this one", "RbErO₂(0001) is made neutral by a partly filled outer plane, and ends, before relaxing and in 2 cells of its face, in Rb, O₂ at 2.1 Å", "CeO₂ ends, before relaxing and in one cell of its face, in O, Ce at 0.8 Å, O at 1.6 Å", "the potential has no spin, and was given Y in place of Er"], "other_endings": [], "bonding": "shortest distance across 2.96 Å (O–Rb, the film's atom first); contacts within 1.17 times their covalent radii and 0.7 Å of both atoms' shortest: O–Rb 2.5 per nm² at 2.96 Å", "structure": {"cell_A": [[-6.85, 0.0, 0.0], [3.425, -5.932, 0.0], [0.0, 0.0, 51.84]], "symbols": "Rb O O Er Er O O Rb Rb O O Er Er O O Rb Rb O O Er Er O O Rb Rb O O Er Er O O Rb Rb O O Er Er O O Rb Rb O O Er Er O O Rb O Ce O O Ce O O Ce O O Ce O O Ce O O Ce O O Ce O O Ce O O Ce O O Ce O O Ce O O Ce O O Ce O O Ce O O Ce O O Ce O O Ce O O Ce O", "substrate_atoms": 48, "positions_from_the_learned_potential_A": [[-1.84, -3.04, 6.75], [-3.38, -3.93, 8.7], [-0.07, -3.99, 8.6], [0.01, -1.97, 9.7], [-1.73, -4.95, 9.85], [-1.69, -2.95, 10.98], [-0.04, -0.02, 10.93], [0.0, -3.95, 13.03], [-3.42, -3.95, 13.03], [-1.71, -4.94, 15.14], [-0.0, -1.98, 15.14], [-3.42, -5.93, 16.27], [-1.71, -2.97, 16.27], [0.0, -3.95, 17.4], [-3.42, -3.95, 17.4], [0.0, -1.98, 19.5], [-1.71, -4.94, 19.5], [-1.73, -2.97, 21.47], [-5.11, -2.94, 21.52], [-3.44, -3.96, 22.79], [0.01, -3.95, 22.67], [-0.04, -2.0, 23.77], [-1.66, -4.91, 23.84], [-1.66, -2.9, 25.8], [-3.55, -0.08, 6.75], [-5.1, -0.96, 8.7], [-1.78, -1.02, 8.6], [1.72, -4.94, 9.7], [-3.44, -1.98, 9.85], [0.02, -5.92, 10.98], [1.67, -2.98, 10.93], [-1.71, -0.99, 13.03], [-5.14, -0.99, 13.03], [-3.42, -1.98, 15.14], [1.71, -4.94, 15.14], [-5.14, -2.97, 16.27], [0.0, -5.93, 16.27], [-1.71, -0.99, 17.4], [-5.14, -0.99, 17.4], [1.71, -4.94, 19.5], [-3.42, -1.98, 19.5], [-3.44, -0.01, 21.48], [-3.4, -5.91, 21.52], [-5.15, -0.99, 22.8], [-1.7, -0.98, 22.67], [1.67, -4.96, 23.77], [-3.37, -1.94, 23.86], [0.1, -5.84, 25.88], [-0.93, -3.96, 45.09], [1.35, -3.97, 44.42], [0.21, -1.99, 43.65], [1.35, -3.96, 42.18], [0.21, -1.99, 41.42], [-0.93, -3.96, 40.68], [0.21, -1.99, 39.15], [-0.93, -3.96, 38.4], [1.35, -3.96, 37.65], [-0.93, -3.96, 36.12], [1.35, -3.96, 35.37], [0.21, -1.99, 34.62], [1.35, -3.97, 33.07], [0.21, -1.97, 32.34], [-0.94, -3.96, 31.58], [0.2, -2.0, 30.02], [-0.89, -4.04, 29.37], [1.22, -4.16, 28.51], [-0.93, -0.01, 45.09], [-5.5, -0.01, 44.42], [-3.21, -3.96, 43.65], [-5.5, -0.01, 42.18], [-3.22, -3.96, 41.42], [-0.93, -0.01, 40.68], [-3.22, -3.96, 39.15], [-0.93, -0.01, 38.4], [-5.5, -0.01, 37.65], [-0.93, -0.01, 36.12], [-5.5, -0.01, 35.37], [-3.22, -3.96, 34.62], [-5.5, -0.01, 33.07], [-3.23, -3.96, 32.33], [-0.92, -0.01, 31.55], [-3.21, -3.95, 30.01], [-1.01, -0.0, 29.32], [-5.29, -0.02, 28.51], [-4.36, -1.99, 45.09], [-2.07, -1.99, 44.42], [-3.21, -0.01, 43.65], [-2.07, -1.99, 42.18], [-3.22, -0.01, 41.42], [-4.36, -1.99, 40.68], [-3.22, -0.01, 39.15], [-4.36, -1.99, 38.4], [-2.07, -1.99, 37.65], [-4.36, -1.99, 36.12], [-2.07, -1.99, 35.37], [-3.22, -0.01, 34.62], [-2.08, -1.98, 33.07], [-3.21, -0.02, 32.4], [-4.37, -2.0, 31.56], [-3.22, -0.01, 30.18], [-4.34, -1.91, 29.33], [-2.18, -1.78, 28.47]], "relaxed_positions_A": [[-1.84, -3.04, 6.75], [-3.38, -3.93, 8.7], [-0.07, -3.99, 8.6], [0.01, -1.97, 9.7], [-1.73, -4.95, 9.85], [-1.69, -2.95, 10.98], [-0.04, -0.02, 10.93], [0.0, -3.95, 13.03], [-3.42, -3.95, 13.03], [-1.71, -4.94, 15.14], [0.0, -1.98, 15.14], [-3.42, -5.93, 16.27], [-1.71, -2.97, 16.27], [0.0, -3.95, 17.4], [-3.42, -3.95, 17.4], [0.0, -1.98, 19.5], [-1.71, -4.94, 19.5], [-1.74, -2.99, 21.56], [-5.1, -2.96, 21.61], [-3.44, -3.97, 22.8], [0.01, -3.96, 22.68], [-0.04, -2.01, 23.76], [-1.65, -4.92, 23.85], [-1.62, -2.93, 25.75], [-3.55, -0.08, 6.75], [-5.1, -0.96, 8.7], [-1.78, -1.02, 8.6], [1.72, -4.94, 9.7], [-3.44, -1.98, 9.85], [0.02, -5.92, 10.98], [1.67, -2.98, 10.93], [-1.71, -0.99, 13.03], [-5.14, -0.99, 13.03], [-3.42, -1.98, 15.14], [1.71, -4.94, 15.14], [-5.14, -2.97, 16.27], [0.0, -5.93, 16.27], [-1.71, -0.99, 17.4], [-5.14, -0.99, 17.4], [1.71, -4.94, 19.5], [-3.42, -1.98, 19.5], [-3.45, -0.02, 21.56], [-3.39, -5.92, 21.61], [-5.15, -1.0, 22.81], [-1.7, -0.99, 22.68], [1.67, -4.98, 23.77], [-3.36, -1.95, 23.86], [0.12, -5.87, 25.82], [-0.94, -3.96, 45.06], [1.35, -3.96, 44.39], [0.2, -1.98, 43.62], [1.34, -3.96, 42.15], [0.2, -1.98, 41.39], [-0.94, -3.96, 40.65], [0.2, -1.98, 39.12], [-0.94, -3.96, 38.37], [1.34, -3.96, 37.62], [-0.94, -3.96, 36.09], [1.34, -3.96, 35.34], [0.2, -1.98, 34.59], [1.34, -3.96, 33.05], [0.2, -1.97, 32.3], [-0.94, -3.95, 31.54], [0.19, -1.97, 30.0], [-0.91, -4.01, 29.34], [1.26, -4.08, 28.51], [-0.94, -0.0, 45.06], [-5.5, -0.01, 44.39], [-3.22, -3.96, 43.62], [-5.5, -0.0, 42.15], [-3.23, -3.96, 41.39], [-0.94, -0.0, 40.65], [-3.22, -3.96, 39.12], [-0.94, -0.0, 38.37], [-5.51, -0.0, 37.62], [-0.94, -0.0, 36.09], [-5.51, -0.0, 35.34], [-3.22, -3.96, 34.59], [-5.5, -0.0, 33.05], [-3.23, -3.96, 32.3], [-0.92, 0.0, 31.52], [-3.22, -3.94, 30.0], [-0.99, 0.01, 29.3], [-5.36, 0.02, 28.51], [-4.36, -1.98, 45.06], [-2.08, -1.98, 44.39], [-3.22, -0.0, 43.62], [-2.08, -1.98, 42.15], [-3.23, -0.0, 41.39], [-4.36, -1.98, 40.65], [-3.22, -0.0, 39.12], [-4.36, -1.98, 38.37], [-2.08, -1.98, 37.62], [-4.37, -1.98, 36.09], [-2.08, -1.98, 35.34], [-3.22, -0.0, 34.59], [-2.08, -1.97, 33.05], [-3.22, -0.01, 32.34], [-4.38, -1.99, 31.53], [-3.22, -0.01, 30.11], [-4.35, -1.94, 29.3], [-2.17, -1.84, 28.45]], "largest_force_eV_per_A": 0.028}, "notes_on_the_results": {"warnings": ["Alone, the slab of RbErO₂ has states deep in its gap, as a face that isn't fully reconstructed does. Its bare levels, the dipole and the work may therefore be far from a real surface's, and so may the line-up where the crystals hardly bond."]}, "run_times": ["structure search with the learned potential PET-MAD and D3 (102 atoms): 204 s on 16 vCPUs (AMD EPYC).", "r²SCAN+rVV10 potentials and edges of a bulk crystal in our DFT code (4 atoms): 5 s on 16 vCPUs (AMD EPYC).", "HSE06 band edges of a bulk crystal in our DFT code, 2 runs (3 to 4 atoms): 30 to 74 s each on 16 vCPUs (AMD EPYC, Intel Xeon).", "r²SCAN+rVV10 potentials and edges of a bulk crystal in our DFT code (3 atoms): 14 s on 16 vCPUs (AMD EPYC).", "r²SCAN+rVV10 relaxation of a slab in our DFT code, 2 runs (54 to 102 atoms): 1,015 to 10,059 s each on 16 vCPUs (AMD EPYC, Intel Xeon).", "r²SCAN+rVV10 single point of a slab in our DFT code, 2 runs (54 to 102 atoms): 225 to 2,255 s each on 16 vCPUs (AMD EPYC).", "r²SCAN+rVV10 relaxation of a slab in our DFT code (48 atoms): 166 s on 16 vCPUs (Intel Xeon).", "r²SCAN+rVV10 single point of a slab in our DFT code (48 atoms): 26 s on 16 vCPUs (Intel Xeon)."]}